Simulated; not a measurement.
{"series": "Adsorption of the hydrogen halides on a free monolayer of WSe₂, beyond DFT", "what_changes": "the halogen", "about": "These values are gathered from the members' own records, and the series may have further members that aren't given here. A pair of members is compared in the methods that have both. The methods disagree on it if two put it in opposite orders, each by more than any stated margin, and it's otherwise too close to tell if one is within that margin. Signs are counted likewise. A percentage is null where the mean size is within the margin. Agreement between methods doesn't show that they're right.", "quantities": [{"quantity": "adsorption energy, in eV", "methods_and_checks": ["Plane-wave PAW DFT, with one adsorbate in a periodic slab's cell. A learned potential proposed the poses, r²SCAN+rVV10 relaxed the best, and the other functionals took its lowest structure, which they relaxed again on metals and left as it was elsewhere, so another form may be lower in them. Each value is for the lowest structure found in which the adsorbate stays whole, counted from the clean slab and the free adsorbate, and is negative for binding. A member that reacted in every start, or in effect in its lowest structure, is missing. Reactions weren't searched for and no barrier was calculated, so a member with no remark on a lower product may be only metastable too. Members can also differ in their cell, as each one's coverage shows, and unlike surfaces in their slab's thickness and in how fully they're ended. The methods beyond DFT are single points on r²SCAN+rVV10's structures. The RPA takes the whole slab and PBEsol's orbitals, and rSE adds renormalised single excitations. A CCSD(T)-corrected value is RPA+rSE's on the slab, or failing that r²SCAN+rVV10's, plus CCSD(T)'s difference from it on a capped cluster."], "members": [{"member": "HF", "note": "0.7 per nm²; hydrogen-bonded; in r²SCAN+rVV10 its class is unchecked against measurements; in RPA+rSE its class is unchecked against measurements; a value beyond DFT has a doubt", "RPA+rSE": -0.12, "RPA": -0.07, "r²SCAN+rVV10": -0.16, "rev-vdW-DF2": -0.14, "RPBE-D3": -0.15, "HSE06-D3": -0.17, "ωB97M-V": -0.13}, {"member": "HCl", "note": "0.7 per nm²; hydrogen-bonded; in r²SCAN+rVV10 its class is unchecked against measurements; in RPA+rSE its class is unchecked against measurements", "RPA+rSE": -0.14, "RPA": -0.1, "r²SCAN+rVV10": -0.16, "rev-vdW-DF2": -0.16, "RPBE-D3": -0.2, "HSE06-D3": -0.25, "ωB97M-V": -0.16}], "agreement": {"margin": 0.05, "all methods": {"on_each_member's_sign": {"agree": 2, "disagree": 0}, "on_each_pair's_order": {"agree": 0, "disagree": 0, "too_close_to_tell": 1}}, "RPA against RPA+rSE": {"on_each_member's_sign": {"agree": 2, "disagree": 0}, "on_each_pair's_order": {"agree": 0, "disagree": 0, "too_close_to_tell": 1}, "mean_difference": 0.045, "mean_absolute_difference_as_percent_of_the_mean_size": 34.6, "mean_absolute_difference_in_changes_between_members_as_percent_of_their_mean_size": null}, "r²SCAN+rVV10 against RPA+rSE": {"on_each_member's_sign": {"agree": 2, "disagree": 0}, "on_each_pair's_order": {"agree": 0, "disagree": 0, "too_close_to_tell": 1}, "mean_difference": -0.03, "mean_absolute_difference_as_percent_of_the_mean_size": 23.1, "mean_absolute_difference_in_changes_between_members_as_percent_of_their_mean_size": null}, "rev-vdW-DF2 against RPA+rSE": {"on_each_member's_sign": {"agree": 2, "disagree": 0}, "on_each_pair's_order": {"agree": 0, "disagree": 0, "too_close_to_tell": 1}, "mean_difference": -0.02, "mean_absolute_difference_as_percent_of_the_mean_size": 15.4, "mean_absolute_difference_in_changes_between_members_as_percent_of_their_mean_size": null}, "RPBE-D3 against RPA+rSE": {"on_each_member's_sign": {"agree": 2, "disagree": 0}, "on_each_pair's_order": {"agree": 0, "disagree": 0, "too_close_to_tell": 1}, "mean_difference": -0.045, "mean_absolute_difference_as_percent_of_the_mean_size": 34.6, "mean_absolute_difference_in_changes_between_members_as_percent_of_their_mean_size": null}, "HSE06-D3 against RPA+rSE": {"on_each_member's_sign": {"agree": 2, "disagree": 0}, "on_each_pair's_order": {"agree": 0, "disagree": 0, "too_close_to_tell": 1}, "mean_difference": -0.08, "mean_absolute_difference_as_percent_of_the_mean_size": 61.5, "mean_absolute_difference_in_changes_between_members_as_percent_of_their_mean_size": null}, "ωB97M-V against RPA+rSE": {"on_each_member's_sign": {"agree": 2, "disagree": 0}, "on_each_pair's_order": {"agree": 0, "disagree": 0, "too_close_to_tell": 1}, "mean_difference": -0.015, "mean_absolute_difference_as_percent_of_the_mean_size": 11.5, "mean_absolute_difference_in_changes_between_members_as_percent_of_their_mean_size": null}}}]}